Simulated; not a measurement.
{"formula": "Ca5AsN5", "space_group": "Pbcm", "property": "Bader charges", "method": {"name": "r²SCAN, with Bader's analysis of the density", "program": "our DFT code", "known_error": "In our tests on over 100 crystals, our DFT code's and VASP's mean charges of an element differed by 0.01 e in the median, and by about 0.3 e at most, in perchlorates, where our DFT code's match a calculation with all the electrons."}, "notes": ["Sites are numbered by element in the order of the structure's list, and are given only where an element's atoms differ by 0.05 e or more.", "A Bader charge is not an oxidation state: in a salt it's usually smaller, and in an alloy it also counts how the atoms share the space.", "Our own script averages the atoms' charges, and gives any maximum of the density on a bond between two like atoms of a non-metal or metalloid to those atoms.", "The remaining notes are on the crystal's structure and ground state.", "The gap in r²SCAN is typically 20 to 30% too narrow, by our tests."], "values": {"mean_charges_e": {"Ca": 1.44, "As": 2.05, "N": -1.85}, "charges_of_unlike_sites_e": {"N1": -1.8, "N2": -2.05, "N3": -1.79, "N4": -1.81}, "mean_basin_volumes_Å3": {"Ca": 13.1, "As": 10.0, "N": 18.5}}, "structure": {"cell": {"a": 5.985, "b": 16.571, "c": 6.775}, "sites": [["Ca", "4c", 0.0429, 0.25, 0], ["Ca", "4d", 0.1864, 0.0798, 0.25], ["Ca", "4d", 0.4913, 0.7344, 0.25], ["Ca", "8e", 0.2916, 0.5751, 0.0086], ["As", "4d", 0.2927, 0.4072, 0.25], ["N", "4d", 0.0105, 0.4458, 0.25], ["N", "4d", 0.1352, 0.6744, 0.25], ["N", "4d", 0.4877, 0.4917, 0.25], ["N", "8e", 0.3603, 0.1554, 0.5333]], "relaxed_in": "r²SCAN", "starting_structure": "a guess, made by putting other elements into another crystal's structure, and relaxing or resizing it with learned potentials"}, "ground_state": {"method": "r²SCAN", "program": "our DFT code", "energy_above_hull_meV_per_atom": 0, "magnetic_order": "none"}, "run_times": {"this_property": ["Our DFT code, r²SCAN single point with Bader charges (44 atoms, 60 k-points): 22 s on 16 vCPUs (AMD EPYC)."]}}